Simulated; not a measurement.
{"material": "P-3m1 TiS₂(0001) on Fm-3m Na₂Te(111)", "family": "junctions of semiconductors and insulators", "design": {"substrate": "Na2Te", "film": "TiS2", "fit": 1}, "method": "One abrupt interface between two stoichiometric slabs in vacuum, at 0 K, with the film strained to the substrate. Indices are on the axes of each space group's standard setting. Each crystal was relaxed beforehand in r²SCAN+rVV10 in VASP. The learned potential PET-MAD ranked its faces and endings, and with D3 chose the arrangement, and but for magnetic metals and some other magnets set the film's thinning and inner displacements and each slab's far face, which DFT holds as they are. r²SCAN+rVV10 in our DFT code (PAW, 480 eV, dipole correction) relaxed up to 6 Å on each side of the interface, and the same atoms of each slab alone, for up to three pairs of endings. The values are those of the pair with the highest work of separation less the cost of its two cuts, which is the potential's less what the bare slabs gain in DFT. Band edges are those of the unstrained bulk crystals in HSE06, plus any spin–orbit shift from r²SCAN in VASP, lined up by the atoms' potentials in each slab's middle, and followed to the interface along any field there.", "check_against_measurements": {"summary": "The valence offsets were compared with published measurements on 103 pairs, whatever face was measured, and the conduction offsets on 40, many of them derived from measured gaps. They were 0.91 and 0.93 eV off (root mean square). Half of the valence offsets were within 0.38 eV, but 19 missed by over 1 eV, and the worst by 3.9 eV. Sorted afterwards, those with a face that is said to be made neutral by a partly filled plane, or with a warning of a field, did no better than predicting no change, and those with a gap of over 6 eV were about 1.2 eV off. The work and the dipole are unchecked. About a fifth of the library was added after this comparison: most of its magnets, ordered alloys and semimetals, every crystal of over 24 atoms, and those with Pr, Nd or a noble gas.", "properties": {"valence offset": {"bar": "missed, with a mean error in a change of 0.92 eV, against a bar of 0.35 and 1.76 for predicting no change", "least_change_taken_as_resolved": "0.95 eV"}, "conduction offset": {"bar": "missed, with a mean error in a change of 0.70 eV, against a bar of 0.35 and 1.42 for predicting no change", "least_change_taken_as_resolved": "0.95 eV"}}}, "known_limit": "Our DFT code often warns that a k-mesh, which is shifted off Γ, lacks the crystal's symmetry. For 107 bulk crystals with that warning, the HSE06 gaps were within 0.1 eV of VASP's. Its effect on the slabs is untested.", "warnings": ["Nothing tests how far the two crystals would react in time, or whether this interface could be grown. Other faces, endings or oxygen contents can give very different values."], "substrate": {"formula": "Na2Te", "space_group": "Fm-3m", "lattice_lengths_A": [7.223, 7.223, 7.223], "face": "(111)", "cells_in_the_ending": 1, "outer_planes_before_relaxing": "Na, Te at 1.0 Å, Na at 2.1 Å", "on_the_relaxed_bare_face": "each element's outermost atom lies at a depth of 0.0 Å for Na and 0.8 Å for Te", "hse06_gap_eV": 2.72, "r2scan_rvv10_gap_without_spin_orbit_coupling_eV": 2.66, "spin_orbit_coupling_included": true, "bare_ionisation_energy_eV": 4.4, "bare_electron_affinity_eV": 1.68}, "film": {"formula": "TiS2", "space_group": "P-3m1", "lattice_lengths_A": [3.412, 3.412, 5.724], "face": "(0001)", "cells_in_the_ending": 1, "outer_planes_before_relaxing": "S, Ti at 1.4 Å, S at 2.8 Å", "on_the_relaxed_bare_face": "each element's outermost atom lies at a depth of 0.0 Å for S and 1.4 Å for Ti", "note": "The lattice lengths are the unstrained crystal's, and the bare levels the strained film's.", "hse06_gap_eV": 0.61, "r2scan_rvv10_gap_without_spin_orbit_coupling_eV": 0.12, "spin_orbit_coupling_included": false, "bare_ionisation_energy_eV": 6.27, "bare_electron_affinity_eV": 5.65}, "fit": "9 cells of TiS₂(0001) on 4 of Na₂Te(111), with [2-1-10] along [10-1], in 90.4 Å² and 168 atoms; the film is strained by −0.2% and −0.2% in the plane and +0.5% along its normal", "values": {"valence_offset_eV": -0.09, "conduction_offset_eV": -2.19, "work_of_separation_J_per_m2": 0.39, "shortest_distance_across_A": 2.75, "interface_dipole_eV": 1.78, "alignment": "between types I and II, as the two valence edges are nearly level"}, "standard_errors": {}, "definitions": {"valence_offset_eV": "The film's valence edge less the substrate's.", "conduction_offset_eV": "The film's conduction edge less the substrate's.", "work_of_separation_J_per_m2": "The energy to part the interface into two relaxed slabs, with the film still strained.", "shortest_distance_across_A": "The shortest distance between an atom of the substrate and one of the film.", "interface_dipole_eV": "How far joining raises the film's levels against the substrate's, from where a common vacuum level puts them."}, "search": ["the learned potential PET-MAD, with D3's dispersion, relaxed 32 placings, and has a work of separation of 0.55 J/m² for this one", "Na₂Te ends, before relaxing and in one cell of its face, in Na, Te at 1.0 Å, Na at 2.1 Å", "TiS₂ ends, before relaxing and in one cell of its face, in S, Ti at 1.4 Å, S at 2.8 Å"], "other_endings": [], "bonding": "shortest distance across 2.75 Å (S–Na, the film's atom first); contacts within 1.17 times their covalent radii and 0.7 Å of both atoms' shortest: S–Na 7.7 per nm² at 2.75–2.96 Å", "structure": {"cell_A": [[10.216, 0.0, 0.0], [-5.108, 8.847, 0.0], [0.0, 0.0, 56.0]], "symbols": "Na Te Na Na Te Na Na Te Na Na Te Na Na Te Na Na Te Na Na Te Na Na Te Na Na Te Na Na Te Na Na Te Na Na Te Na Na Te Na Na Te Na Na Te Na Na Te Na Na Te Na Na Te Na Na Te Na Na Te Na S Ti S S Ti S S Ti S S Ti S S Ti S S Ti S S Ti S S Ti S S Ti S S Ti S S Ti S S Ti S S Ti S S Ti S S Ti S S Ti S S Ti S S Ti S S Ti S S Ti S S Ti S S Ti S S Ti S S Ti S S Ti S S Ti S S Ti S S Ti S S Ti S S Ti S S Ti S S Ti S S Ti S S Ti S S Ti S S Ti S", "substrate_atoms": 60, "positions_from_the_learned_potential_A": [[2.56, 1.48, 7.36], [0.0, 2.95, 8.23], [0.01, 0.01, 9.33], [-0.0, 2.95, 11.4], [0.0, 0.0, 12.44], [2.55, 1.47, 13.49], [0.0, 0.0, 15.57], [2.55, 1.47, 16.62], [0.0, 2.95, 17.66], [2.55, 1.47, 19.74], [-0.0, 2.95, 20.79], [5.1, 8.84, 21.86], [-0.03, 2.95, 24.0], [5.09, 8.84, 24.91], [2.54, 1.47, 25.9], [0.0, 5.9, 7.36], [-2.55, 7.37, 8.23], [-2.55, 4.43, 9.33], [-2.56, 7.37, 11.4], [-2.55, 4.42, 12.44], [-0.0, 5.9, 13.49], [-2.55, 4.42, 15.57], [-0.0, 5.9, 16.62], [-2.55, 7.37, 17.66], [-0.0, 5.9, 19.74], [-2.55, 7.37, 20.79], [-2.55, 4.42, 21.89], [-2.57, 7.34, 24.0], [7.66, 4.42, 24.96], [0.02, 5.92, 26.17], [7.66, 1.48, 7.36], [5.11, 2.95, 8.23], [5.11, 0.01, 9.33], [5.1, 2.95, 11.4], [5.11, -0.0, 12.44], [7.66, 1.47, 13.49], [5.11, -0.0, 15.57], [7.66, 1.47, 16.62], [5.11, 2.95, 17.66], [7.66, 1.47, 19.74], [5.11, 2.95, 20.79], [0.0, 8.84, 21.87], [5.12, 2.95, 24.0], [0.0, 8.84, 24.91], [7.65, 1.41, 26.18], [5.11, 5.9, 7.36], [2.56, 7.37, 8.23], [2.56, 4.43, 9.33], [2.55, 7.37, 11.4], [2.55, 4.42, 12.44], [5.11, 5.9, 13.49], [2.55, 4.42, 15.57], [5.11, 5.9, 16.62], [2.55, 7.37, 17.66], [5.11, 5.9, 19.74], [2.55, 7.37, 20.79], [2.55, 4.43, 21.87], [2.55, 7.37, 23.98], [2.55, 4.43, 24.91], [5.05, 5.92, 26.19], [5.96, 3.42, 48.64], [5.96, 5.38, 47.22], [7.66, 4.41, 45.81], [5.96, 3.43, 42.9], [5.96, 5.39, 41.49], [7.66, 4.41, 40.08], [5.96, 3.43, 37.15], [5.96, 5.39, 35.73], [7.66, 4.41, 34.32], [5.95, 3.43, 31.43], [5.98, 5.39, 30.02], [7.66, 4.42, 28.61], [-0.85, 3.42, 48.64], [-0.86, 5.38, 47.22], [0.85, 4.41, 45.81], [-0.85, 3.43, 42.9], [-0.85, 5.39, 41.49], [0.85, 4.41, 40.08], [-0.85, 3.43, 37.15], [-0.85, 5.39, 35.73], [0.85, 4.41, 34.32], [-0.85, 3.43, 31.43], [-0.86, 5.39, 30.02], [0.84, 4.41, 28.58], [2.55, 3.42, 48.64], [2.55, 5.38, 47.22], [4.26, 4.41, 45.81], [2.55, 3.43, 42.9], [2.55, 5.39, 41.49], [4.26, 4.41, 40.08], [2.55, 3.43, 37.15], [2.55, 5.39, 35.73], [4.26, 4.41, 34.32], [2.55, 3.44, 31.4], [2.56, 5.4, 29.99], [4.26, 4.41, 28.58], [7.66, 0.47, 48.64], [7.66, 2.43, 47.22], [9.36, 1.46, 45.81], [7.66, 0.48, 42.9], [7.66, 2.45, 41.49], [9.36, 1.46, 40.08], [7.66, 0.48, 37.15], [7.66, 2.45, 35.73], [9.36, 1.46, 34.32], [7.66, 0.47, 31.4], [7.67, 2.46, 30.03], [9.36, 1.48, 28.58], [0.85, 0.47, 48.64], [0.85, 2.43, 47.22], [2.55, 1.46, 45.81], [0.85, 0.48, 42.9], [0.85, 2.45, 41.49], [2.55, 1.46, 40.08], [0.85, 0.48, 37.15], [0.85, 2.45, 35.73], [2.55, 1.46, 34.32], [0.84, 0.48, 31.4], [0.84, 2.46, 30.01], [2.55, 1.47, 28.61], [4.26, 0.47, 48.64], [4.25, 2.43, 47.22], [5.96, 1.46, 45.81], [4.26, 0.48, 42.9], [4.26, 2.45, 41.49], [5.96, 1.46, 40.08], [4.26, 0.48, 37.15], [4.26, 2.45, 35.73], [5.96, 1.46, 34.32], [4.26, 0.48, 31.4], [4.27, 2.46, 30.01], [5.95, 1.48, 28.58], [4.26, 6.37, 48.64], [4.25, 8.33, 47.22], [5.96, 7.36, 45.81], [4.26, 6.38, 42.9], [4.26, 8.34, 41.49], [5.96, 7.36, 40.08], [4.26, 6.38, 37.15], [4.26, 8.34, 35.73], [5.96, 7.36, 34.32], [4.25, 6.39, 31.4], [4.26, 8.34, 29.99], [-4.25, 7.36, 28.58], [-2.55, 6.37, 48.64], [-2.56, 8.33, 47.22], [-0.85, 7.36, 45.81], [-2.55, 6.38, 42.9], [-2.55, 8.34, 41.49], [-0.85, 7.36, 40.08], [-2.55, 6.38, 37.15], [-2.55, 8.34, 35.73], [-0.85, 7.36, 34.32], [-2.56, 6.38, 31.43], [-2.55, 8.34, 30.02], [-0.86, 7.36, 28.58], [0.85, 6.37, 48.64], [0.85, 8.33, 47.22], [2.55, 7.36, 45.81], [0.85, 6.38, 42.9], [0.85, 8.34, 41.49], [2.55, 7.36, 40.08], [0.85, 6.38, 37.15], [0.85, 8.34, 35.73], [2.55, 7.36, 34.32], [0.86, 6.38, 31.4], [0.86, 8.34, 29.99], [2.55, 7.36, 28.54]], "relaxed_positions_A": [[2.56, 1.48, 7.36], [0.0, 2.95, 8.23], [0.01, 0.01, 9.33], [-0.0, 2.95, 11.4], [0.0, 0.0, 12.44], [2.55, 1.47, 13.49], [0.0, 0.0, 15.57], [2.55, 1.47, 16.62], [0.0, 2.95, 17.66], [2.55, 1.47, 19.74], [0.0, 2.95, 20.79], [5.11, 8.85, 21.84], [-0.03, 2.96, 23.96], [5.09, 8.84, 24.94], [2.55, 1.47, 25.87], [0.0, 5.9, 7.36], [-2.55, 7.37, 8.23], [-2.55, 4.43, 9.33], [-2.56, 7.37, 11.4], [-2.55, 4.42, 12.44], [0.0, 5.9, 13.49], [-2.55, 4.42, 15.57], [0.0, 5.9, 16.62], [-2.55, 7.37, 17.66], [0.0, 5.9, 19.74], [-2.55, 7.37, 20.79], [-2.55, 4.42, 21.85], [-2.56, 7.35, 23.96], [7.65, 4.42, 25.01], [0.03, 5.91, 26.18], [7.66, 1.48, 7.36], [5.11, 2.95, 8.23], [5.11, 0.01, 9.33], [5.1, 2.95, 11.4], [5.11, 0.0, 12.44], [7.66, 1.47, 13.49], [5.11, 0.0, 15.57], [7.66, 1.47, 16.62], [5.11, 2.95, 17.66], [7.66, 1.47, 19.74], [5.11, 2.95, 20.79], [-0.0, 8.85, 21.84], [5.12, 2.96, 23.96], [0.0, 8.84, 24.94], [7.66, 1.42, 26.18], [5.11, 5.9, 7.36], [2.56, 7.37, 8.23], [2.56, 4.43, 9.33], [2.55, 7.37, 11.4], [2.55, 4.42, 12.44], [5.11, 5.9, 13.49], [2.55, 4.42, 15.57], [5.11, 5.9, 16.62], [2.55, 7.37, 17.66], [5.11, 5.9, 19.74], [2.55, 7.37, 20.79], [2.55, 4.42, 21.84], [2.54, 7.37, 23.94], [2.55, 4.43, 24.94], [5.07, 5.91, 26.18], [5.96, 3.42, 48.65], [5.96, 5.38, 47.24], [7.67, 4.4, 45.83], [5.97, 3.43, 42.91], [5.97, 5.39, 41.5], [7.67, 4.41, 40.09], [5.97, 3.43, 37.16], [5.97, 5.39, 35.75], [7.67, 4.41, 34.34], [5.96, 3.43, 31.42], [5.97, 5.39, 30.01], [7.66, 4.42, 28.6], [-0.85, 3.42, 48.65], [-0.85, 5.38, 47.24], [0.86, 4.4, 45.83], [-0.84, 3.43, 42.91], [-0.84, 5.39, 41.5], [0.86, 4.41, 40.09], [-0.84, 3.43, 37.16], [-0.84, 5.39, 35.75], [0.86, 4.41, 34.34], [-0.85, 3.43, 31.42], [-0.86, 5.39, 30.0], [0.85, 4.41, 28.59], [2.56, 3.42, 48.65], [2.56, 5.38, 47.24], [4.26, 4.4, 45.83], [2.56, 3.43, 42.91], [2.56, 5.39, 41.5], [4.26, 4.41, 40.09], [2.56, 3.43, 37.16], [2.56, 5.39, 35.75], [4.26, 4.41, 34.34], [2.56, 3.44, 31.41], [2.55, 5.41, 30.02], [4.25, 4.41, 28.59], [7.67, 0.47, 48.65], [7.66, 2.43, 47.24], [9.37, 1.46, 45.83], [7.67, 0.48, 42.91], [7.67, 2.44, 41.5], [9.37, 1.46, 40.09], [7.67, 0.48, 37.16], [7.67, 2.44, 35.75], [9.37, 1.46, 34.34], [7.67, 0.48, 31.42], [7.66, 2.46, 30.01], [9.37, 1.47, 28.59], [0.86, 0.47, 48.65], [0.85, 2.43, 47.24], [2.56, 1.46, 45.83], [0.86, 0.48, 42.91], [0.86, 2.44, 41.5], [2.56, 1.46, 40.09], [0.86, 0.48, 37.16], [0.86, 2.44, 35.75], [2.56, 1.46, 34.34], [0.85, 0.48, 31.41], [0.84, 2.46, 30.02], [2.55, 1.47, 28.62], [4.26, 0.47, 48.65], [4.26, 2.43, 47.24], [5.96, 1.46, 45.83], [4.26, 0.48, 42.91], [4.26, 2.44, 41.5], [5.97, 1.46, 40.09], [4.26, 0.48, 37.16], [4.26, 2.44, 35.75], [5.97, 1.46, 34.34], [4.27, 0.48, 31.41], [4.27, 2.46, 30.03], [5.95, 1.47, 28.59], [4.26, 6.37, 48.65], [4.26, 8.33, 47.24], [5.96, 7.35, 45.83], [4.26, 6.38, 42.91], [4.26, 8.34, 41.5], [5.97, 7.36, 40.09], [4.26, 6.38, 37.16], [4.26, 8.34, 35.75], [5.97, 7.36, 34.34], [4.26, 6.38, 31.42], [4.25, 8.34, 30.02], [-4.26, 7.37, 28.59], [-2.55, 6.37, 48.65], [-2.55, 8.33, 47.24], [-0.85, 7.35, 45.83], [-2.55, 6.38, 42.91], [-2.55, 8.34, 41.5], [-0.84, 7.36, 40.09], [-2.55, 6.38, 37.16], [-2.55, 8.34, 35.75], [-0.84, 7.36, 34.34], [-2.55, 6.38, 31.42], [-2.56, 8.33, 30.03], [-0.86, 7.37, 28.59], [0.86, 6.37, 48.65], [0.85, 8.33, 47.24], [2.56, 7.35, 45.83], [0.86, 6.38, 42.91], [0.86, 8.34, 41.5], [2.56, 7.36, 40.09], [0.86, 6.38, 37.16], [0.86, 8.34, 35.75], [2.56, 7.36, 34.34], [0.86, 6.38, 31.42], [0.86, 8.34, 30.02], [2.55, 7.37, 28.57]], "largest_force_eV_per_A": 0.029}, "run_times": ["structure search with the learned potential PET-MAD and D3 (168 atoms): 203 s on 16 vCPUs (AMD EPYC).", "r²SCAN+rVV10 potentials and edges of a bulk crystal in our DFT code, 2 runs (3 atoms): 5 to 9 s each on 16 vCPUs (AMD EPYC, Intel Xeon).", "HSE06 band edges of a bulk crystal in our DFT code, 2 runs (3 atoms): 6 to 12 s each on 16 vCPUs (AMD EPYC, Intel Xeon).", "r²SCAN+rVV10 relaxation of a slab in our DFT code, 3 runs (60 to 168 atoms): 32 to 325 s each on 16 vCPUs (AMD EPYC).", "r²SCAN+rVV10 single point of a slab in our DFT code (168 atoms): 209 s on 60 vCPUs (Intel Xeon).", "r²SCAN+rVV10 single point of a slab in our DFT code, 2 runs (60 to 108 atoms): 82 to 131 s each on 16 vCPUs (AMD EPYC)."]}